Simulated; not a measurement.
{"series": "Adsorption of compounds of Mo on bare hexagonal La₂O₃(0001)", "what_changes": "the ligands", "about": "These values are gathered from the members' own records, and the series may have further members that aren't given here. A pair of members is compared in the methods that have both. The methods disagree on it if two put it in opposite orders, each by more than any stated margin, and it's otherwise too close to tell if one is within that margin. Signs are counted likewise. A percentage is null where the mean size is within the margin. Agreement between methods doesn't show that they're right.", "quantities": [{"quantity": "adsorption energy, in eV", "methods_and_checks": ["Plane-wave PAW DFT, with one adsorbate in a periodic slab's cell. A learned potential proposed the poses, r²SCAN+rVV10 relaxed the best, and the other functionals took its lowest structure, which they relaxed again on metals and left as it was elsewhere, so another form may be lower in them. Each value is for the lowest structure found in which the adsorbate stays whole, counted from the clean slab and the free adsorbate, and is negative for binding. A member that reacted in every start, or in effect in its lowest structure, is missing. Reactions weren't searched for and no barrier was calculated, so a member with no remark on a lower product may be only metastable too. Members can also differ in their cell, as each one's coverage shows, and unlike surfaces in their slab's thickness and in how fully they're ended."], "members": [{"member": "MoO2Cl2", "note": "0.8 per nm²; Mo bonded to the surface's O at 1.90 Å; its class is unchecked against measurements", "r²SCAN+rVV10": -2.61, "rev-vdW-DF2": -2.22, "RPBE-D3": -1.9, "HSE06-D3": -2.84, "ωB97M-V": -2.52}, {"member": "MoCl5", "note": "0.8 per nm²; Mo bonded to the surface's O at 1.79 Å; its class is unchecked against measurements", "r²SCAN+rVV10": -3.62, "rev-vdW-DF2": -3.06, "RPBE-D3": -2.83, "HSE06-D3": -4.06, "ωB97M-V": -3.75}, {"member": "MoF6", "note": "0.8 per nm²; Mo bonded to the surface's O at 1.74 Å, with 1 Mo–F bond much stretched, with 1 La–O bond of the slab opened; the search also met a lower product of a reaction, at -4.04 eV in r²SCAN+rVV10; its class is unchecked against measurements; its own record has a doubt", "r²SCAN+rVV10": -3.05, "rev-vdW-DF2": -2.49, "RPBE-D3": -2.19, "HSE06-D3": -3.13, "ωB97M-V": -3.13}, {"member": "Mo(CO)6", "note": "0.8 per nm²; O bonded to the surface's La at 2.53 Å, with 2 La–O bonds of the slab opened; its class is unchecked against measurements", "r²SCAN+rVV10": -1.13, "rev-vdW-DF2": -0.71, "RPBE-D3": -0.27, "HSE06-D3": -1.36, "ωB97M-V": -0.94}], "agreement": {"margin": 0.05, "all methods": {"on_each_member's_sign": {"agree": 4, "disagree": 0}, "on_each_pair's_order": {"agree": 6, "disagree": 0}}, "rev-vdW-DF2 against r²SCAN+rVV10": {"on_each_member's_sign": {"agree": 4, "disagree": 0}, "on_each_pair's_order": {"agree": 6, "disagree": 0}, "mean_difference": 0.482, "mean_absolute_difference_as_percent_of_the_mean_size": 18.5, "mean_absolute_difference_in_changes_between_members_as_percent_of_their_mean_size": 8.2}, "RPBE-D3 against r²SCAN+rVV10": {"on_each_member's_sign": {"agree": 4, "disagree": 0}, "on_each_pair's_order": {"agree": 6, "disagree": 0}, "mean_difference": 0.805, "mean_absolute_difference_as_percent_of_the_mean_size": 30.9, "mean_absolute_difference_in_changes_between_members_as_percent_of_their_mean_size": 6.6}, "HSE06-D3 against r²SCAN+rVV10": {"on_each_member's_sign": {"agree": 4, "disagree": 0}, "on_each_pair's_order": {"agree": 6, "disagree": 0}, "mean_difference": -0.245, "mean_absolute_difference_as_percent_of_the_mean_size": 9.4, "mean_absolute_difference_in_changes_between_members_as_percent_of_their_mean_size": 13.7}, "ωB97M-V against r²SCAN+rVV10": {"on_each_member's_sign": {"agree": 4, "disagree": 0}, "on_each_pair's_order": {"agree": 6, "disagree": 0}, "mean_difference": 0.0175, "mean_absolute_difference_as_percent_of_the_mean_size": 4.7, "mean_absolute_difference_in_changes_between_members_as_percent_of_their_mean_size": 14.3}}}]}